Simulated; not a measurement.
{"title": "Electromigration barriers: the Si antisite with a vacancy in TiSi", "crystal": {"formula": "TiSi", "structure": "FeB type", "space group": "Pnma (62)", "r²SCAN conventional cell's edges in Å, and its angles": [6.506, 3.631, 4.99, 90.0, 90.0, 90.0]}, "method": "Plane-wave PAW DFT in our DFT code, in a periodic cell of 96 sites, at the perfect crystal's lattice at 0 K, with no spin–orbit coupling or zero-point energy. The learned potential PET-MAD proposed the starting structures, and gives none of the values. Structures and vibrations are r²SCAN's, without spin, with 0.25 eV of Gaussian smearing and k-points about 0.21 Å⁻¹ apart. Energies are single points on an interpolated mesh that is three times as fine, extrapolated from 0.15 eV of smearing to none, each with a search for lower electronic and magnetic states at 0.31 Å⁻¹. PBEsol and RPBE take those structures, scaled to their own volumes of the crystal. The smooth cutoff's middle is 360 eV in r²SCAN and 360 eV in the others. Each energy is corrected to zero pressure, by r²SCAN's stress and bulk modulus. The vibrations of form 2, form 3, form 5, form 6, form 7, form 4, form 9, form 8, the saddle of hop 12, the saddle of hop 14, the saddle of hop 16, the saddle of hop 18 and the saddle of hop 20 were run separately, in 163 minutes on an H100, and aren't among its listed runs.", "lab_check": "This method missed its lab check. The main method differed from the measured values of 12 energies of vacancies' formation and migration by 12% on average; 5 elements' activation energies of self-diffusion by 3% on average; 5 elements' diffusion coefficients at high temperatures by a factor of 6.9 on average (all too low); 7 tracers' activation energies in compounds by 27% on average (5 too high); and 4 tracers' diffusion coefficients in compounds by a factor of 110 on average (all too low). Those are in Al, Co, Cu, Mo, MoSi2, Ni2Si, Ni3Al, NiAl, TiAl and W, and we found no firm value for Ru, Rh or Ir. Only the compounds' tracers were outside our limits. Compounds were taken as exactly stoichiometric, though a slight excess of one element can move their energies by more than these misses.", "our_tests": "In r²SCAN, in five or six crystals of high symmetry, cells of over twice the size moved 24 single defects' formation energies by 2% on average (0.13 eV at most), and 10 vacancies' barriers by 2% (0.08 eV). One of those cells' 9 searches for an interstitial missed its lowest form, by 0.2 eV. Denser k-points moved such energies by under 1% on average, and prefactors by up to threefold. A second search, on another potential, repeated 20 of 20 defects' barriers, and VASP's single points differed on 13 by under 1% on average (0.04 eV at most). A search can still miss a lower form or route. ", "about": "As this defect travels it carries 1 Si atom with it and 2 Ti atoms the other way. A migration barrier is the highest saddle of the lowest route found on which the defect advances without end, over the lowest form that has the same atoms, which needn't lie on that route. How much it carries depends on its number too, so the activation energy adds its formation energy, with atoms taken from or given to the bulk. That is an effective energy at 300 °C, with the chemical potentials that the bulk's single defects set at the exact composition. Rates are from classical harmonic transition-state theory, with the forms in equilibrium with each other, and are poor for barriers under about 0.15 eV. All methods use r²SCAN's vibrations of all the free atoms, in which any mode under 1.0 THz counts as that, but for a saddle's unstable one. Diffusion is that of a walk on the listed hops. A hop with no prefactor of its own takes that of r²SCAN's limiting one, and a form with no vibrations of its own takes the entropy of r²SCAN's lowest. The walk's count of parallel paths can be threefold off. The temperatures stand for a working chip, an accelerated test and the hottest step in making its wiring, at zero pressure. The current's force isn't calculated here. Lengths are in Å, volumes in Å³, charges in e and moments in μB. Bader charges are rough, and are left out where the program found their basins unstable. In r²SCAN the Si antisite with a vacancy rests at 0 K as 2 × Ti vacancy and Si interstitial, which is 0.03 eV lower, and its barrier counts from there.", "search": {"about": "The potential tried hops of near atoms of either element into an empty site, and of two in a chain where one alone fell back. The defect had to stay within about 5 Å across, with at most three further misplaced atoms or empty sites. It sought no saddle over 7 eV. r²SCAN screened the likely hops by single points, and refined the lowest routes by climbing-image elastic bands.", "on the potential": {"forms": 154, "elastic bands": 864}, "in r²SCAN": {"single points": 41, "relaxations": 22, "elastic bands": 31}}, "effective formation energy of its lowest form, eV": {"r²SCAN": 5.7, "PBEsol": 5.44, "RPBE": 5.13, "spread": "0.57 eV, or 10% of their mean size"}, "binding energy of form 1 against its parts far apart (2 × Ti vacancy and Si interstitial), in eV, positive if bound": {"r²SCAN": 3.31, "PBEsol": 3.26, "RPBE": 3.02}, "supercell": [[6.5063, 0.0, 9.9791], [6.5063, 0.0, -9.9791], [6.5063, 10.8941, 0.0]], "perfect crystal, in r²SCAN": {"Si": {"mean Bader charge": -1.25, "mean Bader volume": 18.8}, "Ti": {"mean Bader charge": 1.25, "mean Bader volume": 10.6}}, "forms, with energies over each method's lowest": [{"form": 1, "energy, eV": {"r²SCAN": 0.0, "PBEsol": 0.23, "RPBE": 0.06}, "in r²SCAN": {"parts": [{"part": "Ti vacancy", "neighbours": {"Si": "1 at 1.55, 2 at 2.45, 1 at 2.54, 1 at 2.62, 1 at 2.71, 1 at 2.73, 1 at 2.76", "Ti": "1 at 3.25"}, "neighbours in the perfect cell": {"Si": "1 at 2.56, 4 at 2.57, 1 at 2.72, 1 at 2.76", "Ti": "2 at 3.19"}, "neighbours' mean Bader charges": {"Si": -0.87, "Ti": 1.26}}, {"part": "Ti vacancy", "neighbours": {"Si": "1 at 1.97, 3 at 2.46, 1 at 2.61, 1 at 2.62, 2 at 2.71", "Ti": "1 at 3.27"}, "neighbours in the perfect cell": {"Si": "1 at 2.56, 4 at 2.57, 1 at 2.72, 1 at 2.76", "Ti": "2 at 3.19"}, "neighbours' mean Bader charges": {"Si": -0.87, "Ti": 1.25}}, {"part": "Si interstitial", "neighbours": {"Si": "1 at 2.22, 1 at 2.32, 1 at 2.47, 1 at 2.86", "Ti": "1 at 2.48, 1 at 2.53"}, "Bader charge": -0.71, "Bader volume": 19.1}], "the parts' distances from each other": [3.19, 1.55, 1.97], "structure": {"elements, in order": "Si49Ti46", "positions": [[3.4964, 0.8571, 4.3143], [2.8477, 2.7839, 0.622], [6.2211, 2.6803, 1.7665], [6.8927, 0.9548, -6.7741], [10.0487, 0.9076, -0.7169], [9.4393, 2.7181, -4.2638], [6.2256, 2.7192, 6.7825], [6.7846, 0.9135, -1.7579], [10.057, 0.9059, 4.2577], [9.4638, 2.724, 0.7275], [12.7815, 2.7304, 1.7649], [6.7898, 0.8706, 3.2404], [3.5567, 0.9034, -0.7229], [9.4796, 2.7233, 5.6895], [6.2302, 2.7149, -3.234], [6.7964, 0.907, 8.2104], [10.0461, 4.5381, -0.7238], [9.4897, 6.346, -4.2825], [12.7105, 6.3585, -3.2239], [6.7872, 4.533, -1.7765], [10.0488, 4.5362, 4.2535], [9.4667, 6.3516, 0.7221], [12.7239, 6.3526, 1.8047], [6.7953, 4.5426, 3.1965], [3.5353, 4.5771, -0.7519], [9.4773, 6.346, 5.7079], [6.2299, 6.3502, -3.2186], [13.2898, 4.5464, -1.7915], [10.0536, 8.1546, 4.2729], [9.5638, 10.0478, 0.7916], [12.6101, 10.0437, 1.798], [13.2796, 8.1585, -6.7465], [9.9506, 4.4861, -5.776], [15.9533, 6.3843, 0.7104], [6.2448, 6.3775, 1.7665], [13.4054, 4.4957, 3.192], [16.5522, 8.1814, -0.7209], [15.9822, 9.9436, -4.2177], [12.732, 9.9822, 6.7782], [13.2875, 8.1703, -1.7718], [10.0591, 8.1708, -5.7044], [15.9888, 9.9901, 0.7336], [12.7265, 9.9946, -8.1648], [13.2891, 8.1927, 3.1945], [10.0235, 8.1867, -0.6974], [9.4765, 9.9855, -4.2704], [12.7253, 9.9855, -3.2131], [6.8023, 8.1655, -1.7692], [3.9049, 2.2341, 2.4959], [7.6245, 0.8666, -9.3612], [5.4099, 2.7423, 4.395], [1.1545, -2.697, 0.6427], [10.9045, 0.915, -3.1437], [8.6155, 2.7224, -1.8451], [11.8675, 2.7257, -0.6319], [7.6684, 0.8746, -4.3303], [10.9098, 0.9226, 1.8553], [8.6032, 2.712, 3.134], [5.3599, 2.7301, -5.6425], [7.6661, 0.8837, 0.6436], [4.3976, 0.9081, -3.145], [8.6215, 2.7159, 8.0864], [5.3412, 2.7421, -0.6577], [7.6609, 0.9059, 5.6347], [10.9021, 4.5255, -3.1513], [8.6206, 6.3471, -1.8605], [11.8634, 6.3627, -0.6305], [7.6555, 4.5512, -4.3431], [10.9044, 4.5318, 1.8504], [8.611, 6.3556, 3.1366], [11.8744, 6.3493, 4.3415], [7.6466, 4.5447, 0.6359], [10.9116, 4.5314, 6.8291], [15.1098, 6.3705, -1.8634], [5.3599, 6.3639, -0.6412], [7.6481, 4.5399, 5.6227], [10.8996, 8.1529, 1.8621], [8.587, 9.9412, 3.1733], [11.8668, 9.9533, 4.395], [4.4258, 4.6118, 1.7992], [8.6126, 6.3811, -6.8465], [11.8493, 6.3188, -5.6355], [14.1119, 4.6037, 0.5887], [10.9169, 8.1496, 6.8511], [15.107, 9.9871, -1.8292], [18.3896, 9.9894, -0.6238], [14.1579, 8.164, -4.3484], [10.9063, 8.1676, -8.1245], [15.1404, 9.9748, 3.1369], [11.8721, 9.9936, -5.6287], [14.1434, 8.1944, 0.6504], [10.8964, 8.1775, -3.1231], [8.6148, 9.9902, -1.8534], [11.8657, 9.9716, -0.6562], [14.1593, 8.165, 5.6222]]}}}, {"form": 2, "energy, eV": {"r²SCAN": 0.03, "PBEsol": 0.0, "RPBE": 0.0}, "in r²SCAN": {"parts": ["Ti vacancy", "Si on Ti's site"], "the parts' distances from each other, from an antisite's lattice site": [5.02], "other atoms far off any site, with that distance": [["Si", 1.05], ["Si", 0.86]], "its vibrations' entropy over form 1's, with thermal expansion, in k": 0.9, "its share of these defects at 300 °C": 0.3}}, {"form": 3, "energy, eV": {"r²SCAN": 0.09, "PBEsol": 0.12, "RPBE": 0.05}, "in r²SCAN": {"parts": ["Ti vacancy", "Si on Ti's site"], "the parts' distances from each other, from an antisite's lattice site": [3.47], "its vibrations' entropy over form 1's, with thermal expansion, in k": 1.3, "its share of these defects at 300 °C": 0.07}}, {"form": 4, "energy, eV": {"r²SCAN": 0.11, "PBEsol": 0.28, "RPBE": 0.15}, "in r²SCAN": {"parts": ["Ti vacancy", "Ti vacancy", {"part": "Si interstitial", "neighbours": {"Si": "1 at 2.28, 1 at 2.35, 1 at 2.44, 1 at 2.64", "Ti": "1 at 2.46, 1 at 2.56"}}], "the parts' distances from each other": [3.23, 2.06, 1.47], "its vibrations' entropy over form 1's, with thermal expansion, in k": -0.2, "its share of these defects at 300 °C": 0.02}}, {"form": 5, "energy, eV": {"r²SCAN": 0.12, "PBEsol": 0.12, "RPBE": 0.08}, "in r²SCAN": {"parts": ["Ti vacancy", "Si on Ti's site"], "the parts' distances from each other, from an antisite's lattice site": [5.02], "other atoms far off any site, with that distance": [["Si", 1.03], ["Si", 0.6]], "its vibrations' entropy over form 1's, with thermal expansion, in k": 0.9, "its share of these defects at 300 °C": 0.06}}, {"form": 6, "energy, eV": {"r²SCAN": 0.12, "PBEsol": 0.11, "RPBE": 0.04}, "in r²SCAN": {"parts": ["Ti vacancy", "Si on Ti's site"], "the parts' distances from each other, from an antisite's lattice site": [4.77], "its vibrations' entropy over form 1's, with thermal expansion, in k": 1.7, "its share of these defects at 300 °C": 0.1}}, {"form": 7, "energy, eV": {"r²SCAN": 0.14, "PBEsol": 0.14, "RPBE": 0.06}, "in r²SCAN": {"parts": ["Ti vacancy", "Si on Ti's site"], "the parts' distances from each other, from an antisite's lattice site": [4.72], "its vibrations' entropy over form 1's, with thermal expansion, in k": 1.9, "its share of these defects at 300 °C": 0.09}}, {"form": 8, "energy, eV": {"r²SCAN": 0.15, "PBEsol": 0.21, "RPBE": 0.14}, "in r²SCAN": {"parts": ["Ti vacancy", "Si on Ti's site"], "the parts' distances from each other, from an antisite's lattice site": [3.47], "other atoms far off any site, with that distance": [["Si", 0.8]], "its vibrations' entropy over form 1's, with thermal expansion, in k": 0.3, "its share of these defects at 300 °C": 0.02}}, {"form": 9, "energy, eV": {"r²SCAN": 0.15, "PBEsol": 0.15, "RPBE": 0.09}, "in r²SCAN": {"parts": ["Ti vacancy", "Si on Ti's site"], "the parts' distances from each other, from an antisite's lattice site": [3.23], "its vibrations' entropy over form 1's, with thermal expansion, in k": 2.0, "its share of these defects at 300 °C": 0.08}}, {"form": 10, "energy, eV": {"r²SCAN": 0.15, "PBEsol": 0.19, "RPBE": 0.1}, "in r²SCAN": {"parts": ["Ti vacancy", "Si on Ti's site"], "the parts' distances from each other, from an antisite's lattice site": [3.19]}}, {"form": 11, "energy, eV": {"r²SCAN": 0.18, "PBEsol": 0.21, "RPBE": 0.13}, "in r²SCAN": {"parts": ["Ti vacancy", "Si on Ti's site"], "the parts' distances from each other, from an antisite's lattice site": [3.63]}}, {"form": 12, "energy, eV": {"r²SCAN": 0.19, "PBEsol": 0.18, "RPBE": 0.12}, "in r²SCAN": {"parts": ["Ti vacancy", "Si on Ti's site"], "the parts' distances from each other, from an antisite's lattice site": [4.98]}}, {"form": 13, "energy, eV": {"r²SCAN": 0.2, "PBEsol": 0.23, "RPBE": 0.14}, "in r²SCAN": {"parts": ["Ti vacancy", "Si on Ti's site"], "the parts' distances from each other, from an antisite's lattice site": [3.23], "other atoms far off any site, with that distance": [["Si", 0.61]]}}, {"form": 14, "energy, eV": {"r²SCAN": 0.22, "PBEsol": 0.22, "RPBE": 0.16}, "in r²SCAN": {"parts": ["Ti vacancy", "Si on Ti's site"], "the parts' distances from each other, from an antisite's lattice site": [3.47]}}, {"form": 15, "energy, eV": {"r²SCAN": 0.46, "PBEsol": 0.47, "RPBE": 0.38}, "in r²SCAN": {"parts": ["Ti vacancy", "Si on Ti's site"], "the parts' distances from each other, from an antisite's lattice site": [4.72], "other atoms far off any site, with that distance": [["Si", 0.86]]}}, {"form": 16, "energy, eV": {"r²SCAN": 1.05, "PBEsol": 1.15, "RPBE": 0.93}, "in r²SCAN": {"parts": ["Ti vacancy", "Si on Ti's site"], "the parts' distances from each other, from an antisite's lattice site": [3.23], "other atoms far off any site, with that distance": [["Si", 1.65], ["Si", 1.12]]}}], "hops, with energies likewise": [{"hop": 1, "from form": 2, "to form": 5, "moves": ["Si goes 1.07 Å, from off the sites to Si's site", "Si goes 1.02 Å"], "saddle, eV": {"r²SCAN": 0.12, "PBEsol": 0.08, "RPBE": 0.07}}, {"hop": 2, "from form": 10, "to form": 1, "moves": ["Si goes 1.87 Å, from Ti's site to off the sites"], "saddle, eV": {"r²SCAN": 0.2, "PBEsol": 0.23, "RPBE": 0.12}}, {"hop": 3, "from form": 14, "to form": 8, "moves": ["Si goes 0.81 Å"], "saddle, eV": {"r²SCAN": 0.22, "PBEsol": 0.22, "RPBE": 0.16}, "note": "Its highest point is an end."}, {"hop": 4, "from form": 3, "to form": 8, "moves": ["Si goes 3.42 Å along about ⟨2-12⟩, from Ti's site to Ti's site"], "saddle, eV": {"r²SCAN": 0.47, "PBEsol": 0.5, "RPBE": 0.41}}, {"hop": 5, "from form": 7, "to form": 15, "moves": ["Si goes 1.38 Å along about ⟨10-2⟩, from Ti's site to off the sites"], "saddle, eV": {"r²SCAN": 0.49, "PBEsol": 0.47, "RPBE": 0.39}}, {"hop": 6, "from form": 16, "to form": 9, "moves": ["Si goes 1.78 Å, from off the sites to Si's site", "Si goes 1.08 Å, from off the sites to Ti's site"], "saddle, eV": {"r²SCAN": 1.06, "PBEsol": 1.12, "RPBE": 0.92}}, {"hop": 7, "from form": 10, "to form": 1, "moves": ["Si goes 2.36 Å, from Ti's site to Si's site", "Si goes 2.04 Å, from Si's site to off the sites"], "saddle, eV": {"r²SCAN": 1.12, "PBEsol": 1.05, "RPBE": 0.99}}, {"hop": 8, "from form": 7, "to form": 15, "moves": ["Si goes 2.31 Å along about ⟨102⟩, from Si's site to off the sites", "Si goes 2.24 Å, from Ti's site to Si's site"], "saddle, eV": {"r²SCAN": 1.22, "PBEsol": 1.17, "RPBE": 1.07}}, {"hop": 9, "from form": 6, "to form": 6, "moves": ["Si goes 2.86 Å along about ⟨201⟩, from Ti's site to Si's site", "Si goes 2.63 Å, from Si's site to Ti's site"], "saddle, eV": {"r²SCAN": 1.36, "PBEsol": 1.4, "RPBE": 1.26}}, {"hop": 10, "from form": 16, "to form": 4, "moves": ["Si goes 2.11 Å along about ⟨22-1⟩, from off the sites to Si's site"], "saddle, eV": {"r²SCAN": 1.4, "PBEsol": 1.52, "RPBE": 1.28}}, {"hop": 11, "from form": 13, "to form": 9, "moves": ["Si goes 3.04 Å along about ⟨201⟩, from Ti's site to Si's site", "Si goes 2.38 Å, from Si's site to Ti's site"], "saddle, eV": {"r²SCAN": 2.02, "PBEsol": 2.14, "RPBE": 1.87}}, {"hop": 12, "from form": 7, "to form": 2, "moves": ["Ti goes 3.25 Å, from Ti's site to Ti's site", "Si goes 0.92 Å along about ⟨1-10⟩, from Si's site to off the sites", "Si goes 1.06 Å along about ⟨02-1⟩, from Ti's site to off the sites"], "saddle, eV": {"r²SCAN": 2.42, "PBEsol": 2.55, "RPBE": 2.23}, "r²SCAN Vineyard prefactor from form 1, THz": 15.0}, {"hop": 13, "from form": 3, "to form": 7, "moves": ["Ti goes 3.27 Å, from Ti's site to Ti's site", "Si swings aside and back"], "saddle, eV": {"r²SCAN": 2.48, "PBEsol": 2.55, "RPBE": 2.25}, "r²SCAN Vineyard prefactor from form 1, THz": 28.0}, {"hop": 14, "from form": 9, "to form": 8, "moves": ["Ti goes 3.27 Å, from Ti's site to Ti's site"], "saddle, eV": {"r²SCAN": 2.51, "PBEsol": 2.6, "RPBE": 2.28}, "r²SCAN Vineyard prefactor from form 1, THz": 56.0}, {"hop": 15, "from form": 5, "to form": 9, "moves": ["Ti goes 3.24 Å, from Ti's site to Ti's site", "Si goes 1.13 Å, from off the sites to Ti's site", "Si goes 0.71 Å along about ⟨221⟩"], "saddle, eV": {"r²SCAN": 2.56, "PBEsol": 2.62, "RPBE": 2.3}, "r²SCAN Vineyard prefactor from form 1, THz": 150.0}, {"hop": 16, "from form": 4, "to form": 8, "moves": ["Ti goes 3.28 Å, from Ti's site to Ti's site", "Si goes 2.5 Å along about ⟨1-22⟩, from off the sites to Ti's site", "Si swings aside and back"], "saddle, eV": {"r²SCAN": 2.56, "PBEsol": 2.58, "RPBE": 2.33}, "r²SCAN Vineyard prefactor from form 1, THz": 98.0}, {"hop": 17, "from form": 13, "to form": 10, "moves": ["Ti goes 3.47 Å along about ⟨201⟩, from Ti's site to Ti's site", "Si swings aside and back"], "saddle, eV": {"r²SCAN": 2.76, "PBEsol": 2.98, "RPBE": 2.58}, "r²SCAN Vineyard prefactor from form 1, THz": 7.2}, {"hop": 18, "from form": 10, "to form": 2, "moves": ["Ti goes 3.24 Å, from Ti's site to Ti's site", "Si goes 1.5 Å, from Ti's site to off the sites"], "saddle, eV": {"r²SCAN": 2.86, "PBEsol": 2.98, "RPBE": 2.61}, "r²SCAN Vineyard prefactor from form 1, THz": 29.0}, {"hop": 19, "from form": 11, "to form": 10, "moves": ["Ti goes 3.28 Å, from Ti's site to Ti's site"], "saddle, eV": {"r²SCAN": 2.84, "PBEsol": 2.96, "RPBE": 2.59}}, {"hop": 20, "from form": 10, "to form": 3, "moves": ["Ti goes 3.28 Å, from Ti's site to Ti's site"], "saddle, eV": {"r²SCAN": 2.87, "PBEsol": 3.04, "RPBE": 2.7}, "r²SCAN Vineyard prefactor from form 1, THz": 24.0}, {"hop": 21, "from form": 12, "to form": 13, "moves": ["Ti goes 3.25 Å, from Ti's site to Ti's site"], "saddle, eV": {"r²SCAN": 3.14, "PBEsol": 3.22, "RPBE": 2.88}}, {"hop": 22, "from form": 6, "to form": 12, "moves": ["Ti goes 3.31 Å, from Ti's site to Ti's site"], "saddle, eV": {"r²SCAN": 3.35, "PBEsol": 3.46, "RPBE": 3.11}, "r²SCAN Vineyard prefactor from form 1, THz": 39.0}, {"hop": 23, "from form": 11, "to form": 9, "moves": ["Ti goes 3.32 Å, from Ti's site to Ti's site", "Si goes 2.79 Å, from Si's site to Ti's site", "Si goes 2.52 Å, from Ti's site to Si's site"], "saddle, eV": {"r²SCAN": 3.35, "PBEsol": 3.46, "RPBE": 3.1}, "r²SCAN Vineyard prefactor from form 1, THz": 49.0}], "directions": {"along a": {"the hops in one period of r²SCAN's route, each in some orientation and sense": [23, 15, 1, 18, 19, 23, 15, 1, 18, 19], "limiting hop": {"r²SCAN": 23, "PBEsol": 23, "RPBE": 23}, "migration barrier, eV": {"r²SCAN": 3.35, "PBEsol": 3.46, "RPBE": 3.1, "spread": "0.36 eV, or 11% of their mean size"}, "form 1 isn't on this route, whose barrier from its own lowest form is, in eV": {"r²SCAN": 3.32, "PBEsol": 3.46, "RPBE": 3.1}, "activation energy, with its formation, eV": {"r²SCAN": 9.05, "PBEsol": 8.9, "RPBE": 8.23, "spread": "0.82 eV, or 9% of their mean size"}, "r²SCAN migration volume": 5.6, "rates": {"r²SCAN unstable mode, i THz": 3.7, "r²SCAN Vineyard prefactor from form 1, in the fixed cell, THz": 49.0, "prefactor with thermal expansion, as used, THz": 290.0, "prefactor in a method with another limiting hop or lowest form, from r²SCAN's vibrations of those, with thermal expansion, as used, THz": {"PBEsol": 120.0, "RPBE": 120.0}, "log10 of the passages over one such saddle each way, per second, over the number of defects in the lowest form": {"100 °C": {"r²SCAN": -30.8, "PBEsol": -32.6, "RPBE": -27.7, "spread": 4.9}, "300 °C": {"r²SCAN": -15.0, "PBEsol": -16.3, "RPBE": -13.1, "spread": 3.2}, "400 °C": {"r²SCAN": -10.6, "PBEsol": -11.8, "RPBE": -9.1, "spread": 2.7}}}, "log10 of the defect's own diffusion coefficient at 300 °C, in cm²/s": {"r²SCAN": -30.4, "PBEsol": -31.3, "RPBE": -28.6}, "limiting saddle, in r²SCAN": {"moving atoms": [{"element": "Ti", "off the straight line": 0.59, "neighbours": {"Si": "1 at 2.50, 1 at 2.55, 1 at 2.61, 1 at 2.67, 1 at 2.77, 1 at 2.97, 1 at 3.07", "Ti": "1 at 2.53, 1 at 3.03"}, "moment": 0.47}, {"element": "Si", "off the straight line": 0.82, "neighbours": {"Si": "1 at 2.23, 1 at 2.33, 1 at 2.49, 1 at 2.72", "Ti": "1 at 2.40, 1 at 2.55, 1 at 2.67"}}, {"element": "Si", "off the straight line": 1.54, "neighbours": {"Si": "1 at 2.23, 1 at 2.37, 1 at 2.43, 1 at 2.77, 1 at 2.80", "Ti": "1 at 2.43, 2 at 2.50"}}], "structure": {"elements, in order": "Si49Ti46", "positions": [[3.5411, 0.9428, 4.2917], [2.9847, 2.6894, 0.7753], [6.1703, 2.7051, 1.835], [6.7876, 0.9214, -6.7599], [10.0788, 0.8968, -0.7062], [9.4617, 2.7353, -4.2276], [6.2275, 2.724, 6.7823], [6.717, 0.8671, -1.7024], [10.0431, 0.9025, 4.2723], [9.5128, 2.7289, 0.7316], [12.7376, 2.7396, 1.7836], [6.726, 0.8036, 3.1617], [3.5021, 0.8758, -0.7445], [9.4718, 2.7252, 5.7109], [6.2459, 2.7085, -3.2032], [6.8108, 0.9207, 8.2249], [10.0115, 4.5318, -0.6993], [9.46, 6.3636, -4.2614], [12.7386, 6.3569, -3.1964], [6.8053, 4.5285, -1.7813], [10.0428, 4.5457, 4.2668], [9.5272, 6.3838, 0.785], [12.5996, 6.4416, 1.7614], [6.8002, 4.5431, 3.2378], [3.5046, 4.5266, -0.6999], [9.4781, 6.3702, 5.7268], [6.2231, 6.3484, -3.2181], [13.3124, 4.5377, -1.7675], [10.0652, 8.1669, 4.2374], [9.4058, 9.8475, 0.7443], [10.9257, 10.4768, 2.397], [13.2837, 8.1545, -6.7536], [10.0356, 4.55, -5.7038], [16.0476, 6.3121, 0.7373], [6.2129, 6.3205, 1.7989], [13.2808, 4.5709, 3.1944], [16.5963, 8.1573, -0.7123], [15.9708, 9.973, -4.224], [12.7591, 9.9839, 6.8383], [13.2836, 8.1693, -1.7077], [10.0409, 8.1759, -5.7057], [16.0041, 9.9599, 0.741], [12.7276, 9.9772, -8.1887], [13.1673, 8.3098, 3.0253], [10.0094, 8.1112, -0.7277], [9.4651, 9.9812, -4.2578], [12.7121, 9.991, -3.1768], [6.7998, 8.1393, -1.7732], [5.3624, 0.7067, 0.7125], [8.5874, 2.7431, -6.805], [5.3814, 2.7401, 4.3908], [1.1239, 0.9205, 0.6335], [10.9088, 0.9, -3.124], [8.6018, 2.694, -1.8249], [11.8779, 2.7366, -0.6279], [7.6615, 0.8976, -4.3399], [10.9235, 0.9082, 1.8681], [8.5942, 2.7045, 3.1342], [5.3635, 2.735, -5.6198], [7.7849, 0.9281, 0.6475], [4.3941, 0.9241, -3.1498], [8.6184, 2.7329, 8.1348], [5.3238, 2.7864, -0.6644], [7.6409, 0.9074, 5.627], [10.9086, 4.5454, -3.1212], [8.603, 6.323, -1.8469], [11.8405, 6.3027, -0.6711], [7.639, 4.5509, -4.3656], [10.9087, 4.529, 1.862], [8.5919, 6.3651, 3.1693], [11.8805, 6.3706, 4.359], [7.6477, 4.4999, 0.6529], [10.91, 4.5312, 6.8484], [15.1314, 6.3603, -1.8351], [5.3761, 6.3204, -0.6318], [7.657, 4.54, 5.6385], [8.5559, 9.9825, 3.1935], [11.899, 9.9583, 4.5339], [7.5785, 8.0967, 0.6315], [4.4002, 4.5266, 1.8777], [8.581, 6.3875, -6.8492], [11.8649, 6.3525, -5.5996], [14.1485, 4.582, 0.6509], [10.9126, 8.1677, 6.859], [15.1248, 9.9814, -1.8013], [18.4161, 9.9762, -0.6193], [14.1513, 8.1779, -4.3156], [10.9214, 8.1532, -8.1077], [15.1263, 9.9822, 3.1227], [11.8847, 9.9887, -5.6127], [14.3207, 8.0245, 0.651], [10.903, 8.1576, -3.1201], [8.598, 9.9656, -1.8587], [12.061, 9.1332, 0.392], [14.1242, 8.1742, 5.5798]]}}}, "along b": {"the hops in one period of r²SCAN's route, each in some orientation and sense": [13, 8, 5, 13, 13, 8, 5, 13], "limiting hop": {"r²SCAN": 13, "PBEsol": 13, "RPBE": 13}, "migration barrier, eV": {"r²SCAN": 2.48, "PBEsol": 2.55, "RPBE": 2.25, "spread": "0.30 eV, or 12% of their mean size"}, "form 1 isn't on this route, whose barrier from its own lowest form is, in eV": {"r²SCAN": 2.4, "PBEsol": 2.42, "RPBE": 2.2}, "each method's limiting saddle over the plain Si antisite with a vacancy, eV": {"r²SCAN": 2.45, "PBEsol": 2.55, "RPBE": 2.25}, "activation energy, with its formation, eV": {"r²SCAN": 8.18, "PBEsol": 7.99, "RPBE": 7.38, "spread": "0.80 eV, or 10% of their mean size"}, "r²SCAN migration volume": 2.7, "rates": {"r²SCAN unstable mode, i THz": 3.0, "r²SCAN Vineyard prefactor from form 1, in the fixed cell, THz": 28.0, "prefactor with thermal expansion, as used, THz": 64.0, "prefactor in a method with another limiting hop or lowest form, from r²SCAN's vibrations of those, with thermal expansion, as used, THz": {"PBEsol": 27.0, "RPBE": 27.0}, "log10 of the passages over one such saddle each way, per second, over the number of defects in the lowest form": {"100 °C": {"r²SCAN": -19.7, "PBEsol": -21.0, "RPBE": -16.9, "spread": 4.1}, "300 °C": {"r²SCAN": -8.0, "PBEsol": -9.0, "RPBE": -6.3, "spread": 2.7}, "400 °C": {"r²SCAN": -4.8, "PBEsol": -5.6, "RPBE": -3.4, "spread": 2.2}}}, "log10 of the defect's own diffusion coefficient at 300 °C, in cm²/s": {"r²SCAN": -24.1, "PBEsol": -24.7, "RPBE": -22.4}, "limiting saddle, in r²SCAN": {"moving atoms": [{"element": "Ti", "off the straight line": 0.66, "neighbours": {"Si": "1 at 2.49, 3 at 2.59, 1 at 2.86, 1 at 3.17", "Ti": "1 at 2.70, 1 at 2.95"}, "Bader charge": 1.18, "Bader volume": 12.2}, {"element": "Si", "off the straight line": 0.86, "neighbours": {"Si": "1 at 2.25, 1 at 2.48, 1 at 2.52", "Ti": "1 at 2.56, 1 at 2.58, 1 at 2.59, 1 at 2.65"}, "Bader charge": -0.33, "Bader volume": 16.4}], "structure": {"elements, in order": "Si49Ti46", "positions": [[3.4707, 0.9467, 4.3087], [3.8267, 2.101, 1.3966], [6.2046, 2.7116, 1.7207], [6.8053, 0.9231, -6.803], [10.0557, 0.9217, -0.721], [9.4353, 2.7605, -4.2573], [6.2333, 2.7488, 6.7044], [6.7829, 0.9165, -1.7582], [10.0515, 0.9431, 4.2488], [9.4879, 2.7523, 0.7104], [12.7688, 2.7435, 1.7166], [6.8058, 0.9525, 3.1895], [3.6035, 0.878, -0.7924], [9.4445, 2.737, 5.7554], [6.2109, 2.7378, -3.2228], [6.7999, 0.9546, 8.1406], [10.0287, 4.5627, -0.7369], [9.4594, 6.3731, -4.2713], [12.7191, 6.3462, -3.1994], [6.7797, 4.5548, -1.7864], [10.0459, 4.5395, 4.2727], [9.4667, 6.3547, 0.7159], [12.6624, 6.4174, 1.7912], [6.7769, 4.5328, 3.1821], [3.2913, 4.3695, -0.7074], [9.4598, 6.3609, 5.7121], [6.2051, 6.3734, -3.2189], [13.4547, 4.473, -1.7877], [10.0296, 8.1705, 4.2779], [9.2327, 10.0163, 0.6186], [12.8587, 9.9832, 1.7162], [13.253, 8.1702, -6.7883], [10.0141, 4.569, -5.7171], [15.9972, 6.3333, 0.6825], [6.1902, 6.3475, 1.7624], [13.2542, 4.5838, 3.2105], [16.5528, 8.177, -0.7237], [15.9614, 9.9929, -4.2572], [12.7107, 10.0073, 6.753], [13.2843, 8.1753, -1.7857], [10.0438, 8.1862, -5.7155], [15.9851, 9.9872, 0.7159], [12.787, 10.0248, -8.2578], [13.2942, 8.1926, 3.2279], [10.0243, 8.1677, -0.7135], [9.4703, 10.0103, -4.2783], [12.7259, 9.994, -3.2133], [6.771, 8.1795, -1.7696], [4.2563, 0.0261, 2.1645], [8.5631, 2.7978, -6.843], [5.3145, 2.7457, 4.3195], [10.8863, 0.9425, -3.1395], [8.6069, 2.7339, -1.8526], [11.8389, 2.7829, -0.6719], [7.6294, 0.9184, -4.3534], [10.8997, 0.9147, 1.8368], [8.6542, 2.753, 3.114], [5.3695, 2.7266, -5.6571], [7.7172, 0.9442, 0.6254], [4.4272, 0.9165, -3.1806], [8.1374, 2.1639, 10.0011], [5.3418, 2.7714, -0.6759], [7.627, 0.9095, 5.5763], [10.8947, 4.5545, -3.1413], [8.5944, 6.373, -1.8658], [11.8655, 6.3427, -0.6612], [7.623, 4.5678, -4.3584], [10.8977, 4.5548, 1.847], [8.5956, 6.3676, 3.1303], [11.8451, 6.3792, 4.3621], [7.6377, 4.5468, 0.629], [10.8985, 4.5577, 6.8548], [15.1152, 6.4025, -1.8703], [5.3126, 6.3242, -0.656], [7.6296, 4.5619, 5.5886], [10.8808, 8.2026, 1.8306], [8.5817, 9.9371, 3.1573], [11.8495, 10.0177, 4.329], [7.621, 8.1165, 0.627], [4.3831, 4.5622, 1.841], [8.5974, 6.3754, -6.8666], [11.8602, 6.3488, -5.6302], [14.0573, 4.7186, 0.669], [10.8961, 8.1791, 6.8473], [15.1197, 9.9966, -1.8544], [18.3544, 9.9961, -0.6595], [14.1354, 8.1687, -4.3679], [10.8957, 8.1729, -8.1282], [15.1265, 10.0138, 3.1347], [11.8655, 10.0139, -5.6334], [14.175, 8.1374, 0.6225], [10.8922, 8.1886, -3.139], [8.6007, 10.0207, -1.8921], [11.8629, 9.9485, -0.623], [14.1514, 8.1953, 5.6345]]}}}, "along c": {"the hops in one period of r²SCAN's route, each in some orientation and sense": [17, 2, 7, 17, 11, 15, 1, 12, 8, 5, 12, 1, 15, 11], "limiting hop": {"r²SCAN": 17, "PBEsol": 17, "RPBE": 17}, "migration barrier, eV": {"r²SCAN": 2.76, "PBEsol": 2.98, "RPBE": 2.58, "spread": "0.40 eV, or 14% of their mean size"}, "each method's limiting saddle over the plain Si antisite with a vacancy, eV": {"r²SCAN": 2.73, "PBEsol": 2.98, "RPBE": 2.58}, "activation energy, with its formation, eV": {"r²SCAN": 8.46, "PBEsol": 8.41, "RPBE": 7.71, "spread": "0.75 eV, or 9% of their mean size"}, "r²SCAN migration volume": 7.1, "rates": {"r²SCAN unstable mode, i THz": 1.8, "r²SCAN Vineyard prefactor from form 1, in the fixed cell, THz": 7.2, "prefactor with thermal expansion, as used, THz": 67.0, "prefactor in a method with another limiting hop or lowest form, from r²SCAN's vibrations of those, with thermal expansion, as used, THz": {"PBEsol": 28.0, "RPBE": 28.0}, "log10 of the passages over one such saddle each way, per second, over the number of defects in the lowest form": {"100 °C": {"r²SCAN": -23.4, "PBEsol": -26.8, "RPBE": -21.3, "spread": 5.5}, "300 °C": {"r²SCAN": -10.4, "PBEsol": -12.7, "RPBE": -9.2, "spread": 3.5}, "400 °C": {"r²SCAN": -6.8, "PBEsol": -8.8, "RPBE": -5.8, "spread": 3.0}}}, "log10 of the defect's own diffusion coefficient at 300 °C, in cm²/s": {"r²SCAN": -26.1, "PBEsol": -27.7, "RPBE": -24.7}, "limiting saddle, in r²SCAN": {"moving atoms": [{"element": "Ti", "off the straight line": 0.99, "neighbours": {"Si": "1 at 2.34, 1 at 2.43, 1 at 2.53, 1 at 2.55, 1 at 2.65, 1 at 2.83, 1 at 2.94", "Ti": "1 at 2.72"}}, {"element": "Si", "off the straight line": 1.3, "neighbours": {"Si": "1 at 2.36, 2 at 2.45, 1 at 2.60, 1 at 2.75, 1 at 2.77", "Ti": "1 at 2.43, 1 at 2.53, 1 at 2.61, 1 at 2.77"}}], "structure": {"elements, in order": "Si49Ti46", "positions": [[3.3991, 0.6859, 4.5473], [2.933, 2.7548, 0.7581], [6.2708, 2.8126, 1.7705], [6.8816, 0.969, -6.7572], [10.0141, 0.9096, -0.6726], [9.4992, 2.7123, -4.3375], [6.1647, 2.7125, 6.7064], [6.7857, 0.9199, -1.7733], [10.0302, 0.914, 4.2727], [9.4466, 2.7394, 0.7345], [12.7525, 2.7376, 1.7815], [6.6146, 1.0232, 3.3002], [3.465, 0.9255, -0.8322], [9.4595, 2.7295, 5.7083], [6.2194, 2.7355, -3.2323], [6.7789, 0.9315, 8.2206], [10.0308, 4.5389, -0.7121], [9.4812, 6.3483, -4.2938], [12.6869, 6.3416, -3.2039], [6.7939, 4.5391, -1.7615], [10.0336, 4.5443, 4.2754], [9.4667, 6.3667, 0.728], [12.7222, 6.3364, 1.8229], [6.7239, 4.5502, 3.2944], [3.5178, 4.5582, -0.7164], [9.4657, 6.3464, 5.7268], [6.2279, 6.3446, -3.2013], [13.255, 4.5187, -1.7764], [10.0332, 8.1528, 4.2926], [9.5189, 10.0381, 0.7855], [12.743, 9.9408, 1.8584], [13.282, 8.1899, -6.7431], [10.0648, 4.5236, -5.7789], [15.9435, 6.3823, 0.7343], [6.2764, 6.3917, 1.8055], [13.4027, 4.487, 3.2129], [16.5388, 8.1736, -0.6972], [15.9203, 9.8579, -4.1151], [12.7107, 9.9842, 6.7828], [13.2647, 8.1539, -1.7509], [10.0215, 8.198, -5.7019], [15.9732, 9.9843, 0.7668], [12.7157, 10.0179, -8.1602], [13.2884, 8.1425, 3.2669], [10.0271, 8.1882, -0.69], [9.4625, 9.9941, -4.2537], [12.7001, 9.9689, -3.1894], [6.7838, 8.166, -1.747], [4.9241, 0.8729, 1.1365], [10.5892, 2.2472, -7.0281], [1.1345, 0.9048, 0.6467], [10.8592, 0.8703, -3.0454], [8.616, 2.7224, -1.8685], [11.8542, 2.7227, -0.6148], [7.6089, 0.8649, -4.2844], [10.8813, 0.9331, 1.8761], [8.6135, 2.7361, 3.1416], [5.337, 2.7291, -5.6286], [7.6475, 0.905, 0.6431], [4.4023, 0.9163, -3.1603], [8.5938, 2.7524, 8.1277], [5.3315, 2.7345, -0.6513], [7.6638, 0.903, 5.6582], [10.8714, 4.5406, -3.12], [8.6232, 6.3567, -1.8602], [11.8519, 6.3501, -0.6127], [7.6586, 4.5547, -4.3266], [10.8833, 4.5388, 1.8678], [8.6138, 6.3737, 3.1431], [11.8579, 6.3366, 4.3677], [7.6572, 4.5833, 0.6459], [10.8979, 4.5395, 6.8498], [15.0849, 6.3466, -1.8418], [5.3514, 6.3595, -0.6093], [7.6597, 4.5464, 5.6632], [10.9024, 8.1312, 1.8848], [8.5837, 9.9554, 3.1737], [11.8403, 9.948, 4.3949], [7.6543, 8.2048, 0.6584], [4.4566, 4.6757, 1.7938], [8.6086, 6.3862, -6.8296], [11.8504, 6.4079, -5.6148], [14.1196, 4.581, 0.6114], [10.9178, 8.129, 6.8816], [15.0708, 9.9791, -1.7689], [18.3687, 9.9995, -0.6133], [14.115, 8.1326, -4.3304], [10.9058, 8.1697, -8.1039], [15.0678, 10.022, 3.1573], [11.8545, 10.001, -5.6195], [14.1341, 8.1729, 0.6653], [10.8755, 8.166, -3.1197], [8.5872, 9.977, -1.8446], [11.8441, 9.9957, -0.6231], [14.1588, 8.1713, 5.6612]]}}}}, "for reference, copper's vacancy, calculated alike": {"migration barrier, eV": {"r²SCAN": 0.81, "PBEsol": 0.82, "RPBE": 0.69}, "activation energy, with its formation, eV": {"r²SCAN": 1.96, "PBEsol": 2.07, "RPBE": 1.68}}, "doubts": ["Some of these results are doubtful; see the notes after them."], "notes_on_the_results": {"doubts": ["The potential's search left paths untried or unsettled that might be lower.", "The search found other magnetic states, lower by up to 0.04 eV in r²SCAN. Their energies are used, but their structures weren't relaxed again. r²SCAN tends to overstate metals' magnetism."]}, "run_times": ["r²SCAN relaxation of the crystal, and its stresses in each functional, in our DFT code (8 atoms): 76 s on 16 vCPUs (AMD EPYC).", "r²SCAN relaxation in our DFT code (96 atoms): 12 s on 16 vCPUs (AMD EPYC).", "r²SCAN single point, with a search for lower electronic states, in our DFT code (96 atoms): 19 s on one H100.", "PBEsol single point, with a search for lower electronic states, in our DFT code, 38 runs (95 to 96 atoms): 12 to 22 s each on one H200.", "RPBE single point, with a search for lower electronic states, in our DFT code, 39 runs (95 to 96 atoms): 13 to 28 s each on one H200.", "r²SCAN vibrations in our DFT code, 8 runs (95 to 96 atoms): 20 to 646 s each on one H200.", "search for forms and paths on a learned potential (95 atoms): 6,925 s on 16 vCPUs (AMD EPYC).", "r²SCAN single points on proposed structures in our DFT code, 7 runs (95 atoms): 176 to 307 s each on 16 vCPUs (AMD EPYC).", "r²SCAN relaxation in our DFT code, 22 runs (95 atoms): 8 to 19 s each on one H200.", "r²SCAN climbing-image elastic band in our DFT code, 30 runs (95 atoms): 16 to 54 s each on one H200.", "r²SCAN climbing-image elastic band in our DFT code (95 atoms): 34 s on one H100.", "r²SCAN single point, with a search for lower electronic states, in our DFT code, 38 runs (95 atoms): 17 to 37 s each on one H200.", "PBEsol single point, with a search for lower electronic states, in our DFT code (95 atoms): 16 s on one H100."]}